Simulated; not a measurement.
{"formula": "Fr6BaCl8", "space_group": "Fm-3m", "property": "effective masses", "method": {"name": "r²SCAN+rVV10 without spin–orbit coupling or phonons, as the bare bands' conductivity masses, averaged over each edge's carriers at 300 K", "program": "The DFT code and BoltzTraP2 26.3.1", "known_error": "In our tests against HSE06 with spin–orbit coupling, r²SCAN's mean masses were 8% off for the electrons of 12 semiconductors and 13% off for the holes of nine, which were mostly too light."}, "notes": ["The distance to the next band is the least at one k-point, among the states within 0.1 eV of the edge.", "Spin–orbit coupling on its heavy atoms can change the masses markedly.", "Spin–orbit coupling splits a degenerate valence top, and in our tests on nine cubic crystals made the holes' density-of-states mass 1.8 times lighter.", "The remaining notes are on the crystal's structure and ground state.", "Nearly all the compounds of Fr from which the hull is built are copies of like elements' compounds, so a missing competing phase is likelier than usual.", "The gap of a halide in r²SCAN+rVV10 is typically 25 to 35% too narrow, by our tests.", "With spin–orbit coupling a gap in r²SCAN+rVV10 is usually too narrow, so it needn't be nearer the real one than the gap without."], "values": {"electron_mass_mₑ": 0.42, "electron_density_of_states_mass_mₑ": 0.41, "effective_density_of_conduction_states_at_300_K_per_cm3": 6.7e+18, "conduction_bottom_at": "Γ", "distance_to_the_next_conduction_band_eV": 0.89, "hole_mass_mₑ": 1.8, "hole_density_of_states_mass_mₑ": 9.8, "effective_density_of_valence_states_at_300_K_per_cm3": 7.7e+20, "valence_top_at": "Γ", "distance_to_the_next_valence_band_eV": 0.0}, "structure": {"cell": {"a": 14.084}, "sites": [["Fr", "24d", 0, 0.25, 0.25], ["Ba", "4a", 0, 0, 0], ["Cl", "8c", 0.25, 0.25, 0.25], ["Cl", "24e", 0.2172, 0, 0]], "relaxed_in": "r²SCAN+rVV10", "starting_structure": "a guess, made by putting other elements into another crystal's structure, with its cell estimated from like compounds, by learned potentials and a fit to DFT's volumes"}, "ground_state": {"method": "r²SCAN+rVV10", "program": "dft", "energy_above_hull_meV_per_atom": 69, "magnetic_order": "none"}, "notes_on_the_results": {"notes": ["Three bands meet at the valence top, to within 5 meV."]}, "run_times": {"this_property": ["r²SCAN+rVV10 single point with band energies, 2 runs (15 atoms, 16 k-points): 45 s (bands at 1 k-point) and 62 s (bands at 10 k-points) on 4 vCPUs (Intel Xeon).", "r²SCAN+rVV10 single point with band energies, 5 runs (15 atoms, 16 k-points): from 33 s (bands at 65 k-points) to 2.3 min (bands at 320 k-points) on 16 vCPUs (Intel Xeon), summing to 7.5 min.", "BoltzTraP2, band interpolation and Boltzmann transport (15 atoms, 19 bands, 437 irreducible k-points): 9 s on 4 vCPUs (AMD EPYC).", "Together these used 2.1 vCPU-hours."]}}